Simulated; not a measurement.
{"material": "CaPd5", "structure_type": "space group P6/mmm", "space_group": "P6/mmm (191)", "method": "Plane-wave PAW DFT, on a perfect, fully ordered crystal. r²SCAN, PBEsol and RPBE each relaxed it at 0 K within its space group, and searched its primitive cell for a lower electronic or magnetic state. Each keeps its own lattice. The main method is r²SCAN, whose lattice and moments any further method takes, with no such search. Spin–orbit coupling is left out unless it's named. The values are thermal means at 295 K over the interpolated bands' Fermi surface, of both spins. ρλ is the resistivity times the mean free path if every state has the same path, and at equal specularity and reflection a lower one usually means that walls and grain boundaries cost less. Its mean is that of the mean conductivity. The ballistic conductance is per area of the named plane. Sheets are counted in the double-zone scheme where the space group sticks bands together. A separate HSE06 run did search for a lower state, and the doubts give its result. These values have no lab check of their own.", "conventional_cell_by_method": {"r²SCAN": {"a_A": 5.2953, "c_A": 4.4236}, "PBEsol": {"a_A": 5.2565, "c_A": 4.3861}, "RPBE": {"a_A": 5.402, "c_A": 4.5106}}, "primitive_cell_in_r²SCAN": {"vectors_A": [[5.2953, 0.0, 0.0], [-2.6477, 4.5859, 0.0], [0.0, 0.0, 4.4236]], "fractional_sites": [["Ca", 0.0, 0.0, 0.0], ["Pd", 0.3333, 0.6667, 0.0], ["Pd", 0.6667, 0.3333, 0.0], ["Pd", 0.5, 0.0, 0.5], ["Pd", 0.0, 0.5, 0.5], ["Pd", 0.5, 0.5, 0.5]]}, "doubts": ["Some of these results are doubtful; see the notes after them."], "by_method": {"r²SCAN": {"rho_lambda_1e-16_ohm_m2": {"along a": 12.3, "along c": 6.69, "mean": 9.6}, "ballistic_conductance_1e15_S_m2": {"(0001)": 0.902, "(10-10)": 0.615, "(11-20)": 0.631, "(10-11)": 0.866, "mean over all planes": 0.782}, "area_of_both_spins_per_A2": 31.9, "mean_speed_1e5_m_s": 4.88, "states_per_eV_and_atom": 0.866}, "PBEsol": {"rho_lambda_1e-16_ohm_m2": {"along a": 11.7, "along c": 6.5, "mean": 9.22}, "ballistic_conductance_1e15_S_m2": {"(0001)": 0.933, "(10-10)": 0.645, "(11-20)": 0.663, "(10-11)": 0.899, "mean over all planes": 0.813}, "area_of_both_spins_per_A2": 33.2, "mean_speed_1e5_m_s": 4.76, "states_per_eV_and_atom": 0.868}, "RPBE": {"rho_lambda_1e-16_ohm_m2": {"along a": 12.7, "along c": 6.97, "mean": 9.96}, "ballistic_conductance_1e15_S_m2": {"(0001)": 0.865, "(10-10)": 0.593, "(11-20)": 0.608, "(10-11)": 0.834, "mean over all planes": 0.753}, "area_of_both_spins_per_A2": 30.7, "mean_speed_1e5_m_s": 4.39, "states_per_eV_and_atom": 0.993}, "r²SCAN with spin–orbit coupling": {"rho_lambda_1e-16_ohm_m2": {"along a": 12.6, "along c": 6.82, "mean": 9.82}, "ballistic_conductance_1e15_S_m2": {"(0001)": 0.887, "(10-10)": 0.604, "(11-20)": 0.617, "(10-11)": 0.847, "mean over all planes": 0.764}, "area_of_both_spins_per_A2": 31.1, "mean_speed_1e5_m_s": 4.72, "states_per_eV_and_atom": 0.871}, "LAK": {"rho_lambda_1e-16_ohm_m2": {"along a": 12.7, "along c": 6.89, "mean": 9.9}, "ballistic_conductance_1e15_S_m2": {"(0001)": 0.873, "(10-10)": 0.593, "(11-20)": 0.606, "(10-11)": 0.841, "mean over all planes": 0.757}, "area_of_both_spins_per_A2": 30.9, "mean_speed_1e5_m_s": 4.89, "states_per_eV_and_atom": 0.889}, "TASK": {"rho_lambda_1e-16_ohm_m2": {"along a": 12.7, "along c": 6.8, "mean": 9.83}, "ballistic_conductance_1e15_S_m2": {"(0001)": 0.885, "(10-10)": 0.595, "(11-20)": 0.61, "(10-11)": 0.848, "mean over all planes": 0.763}, "area_of_both_spins_per_A2": 31.1, "mean_speed_1e5_m_s": 5.13, "states_per_eV_and_atom": 0.826}, "HSE06": {"rho_lambda_1e-16_ohm_m2": {"along a": 13.2, "along c": 7.14, "mean": 10.3}, "ballistic_conductance_1e15_S_m2": {"(0001)": 0.848, "(10-10)": 0.575, "(11-20)": 0.582, "(10-11)": 0.809, "mean over all planes": 0.728}, "area_of_both_spins_per_A2": 29.7, "mean_speed_1e5_m_s": 6.02, "states_per_eV_and_atom": 0.671}}, "mean_rho_lambda": {"range_across_methods_as_percent_of_their_mean": 11.0, "over_copper's_in_the_same_functional": {"r²SCAN": 1.46, "PBEsol": 1.41, "RPBE": 1.44, "r²SCAN with spin–orbit coupling": 1.49, "LAK": 1.5, "TASK": 1.5, "HSE06": 1.56}}, "sheets_in_r²SCAN_at_0_K_with_at_least_1_percent_of_the_area": [{"copies": 1, "form": "open", "percent_of_the_area": 52.0, "mean_speed_1e5_m_s": 5.28}, {"copies": 1, "form": "open", "percent_of_the_area": 38.0, "mean_speed_1e5_m_s": 4.48}, {"copies": 1, "form": "closed, around holes", "percent_of_the_area": 3.7, "mean_speed_1e5_m_s": 4.3}, {"copies": 1, "form": "closed, around holes", "percent_of_the_area": 3.2, "mean_speed_1e5_m_s": 4.09}, {"copies": 1, "form": "closed, around holes", "percent_of_the_area": 1.3, "mean_speed_1e5_m_s": 3.88}, {"copies": 2, "form": "closed, around electrons", "percent_of_the_area": 1.2, "mean_speed_1e5_m_s": 2.7}, {"copies": 6, "form": "closed, around electrons", "percent_of_the_area": 1.3, "mean_speed_1e5_m_s": 4.04}], "percent_of_the_projected_states_within_0.1_eV_of_the_Fermi_level_in_r²SCAN": {"Ca s": 1, "Ca d": 1, "Pd s": 9, "Pd p": 2, "Pd d": 87}, "notes_on_the_results": {"doubts": ["In HSE06 the program warned of a possible lower state, with a gap or unpaired spins, though true metals can get that warning too. A search of the primitive cell found one 10 meV an atom lower, with moments of up to 0.30 µB. All other HSE06 values here are of the higher state. In HSE06 the lower one's mean ρλ is 14e-16 Ω m², or 1.36 times the higher one's. Hybrids tend to overstate metals' magnetism, and no finer mesh was tried, so the real crystal may have no such state."]}, "run_times": ["r²SCAN relaxation of the crystal, with a search for lower electronic states, in the DFT code (6 atoms): 61 s on 32 vCPUs (AMD EPYC 9755).", "PBEsol relaxation of the crystal, with a search for lower electronic states, in the DFT code (6 atoms): 37 s on 32 vCPUs (Intel Xeon).", "RPBE relaxation of the crystal, with a search for lower electronic states, in the DFT code (6 atoms): 41 s on 32 vCPUs (AMD EPYC 9755).", "r²SCAN Fermi surface, in the DFT code (6 atoms): 16 s on 16 vCPUs (AMD EPYC).", "PBEsol Fermi surface, in the DFT code (6 atoms): 18 s on 16 vCPUs (Intel Xeon).", "RPBE Fermi surface, in the DFT code (6 atoms): 8 s on 16 vCPUs (AMD EPYC).", "r²SCAN with spin–orbit coupling Fermi surface, in the DFT code (6 atoms): 27 s on 16 vCPUs (AMD EPYC).", "LAK Fermi surface, in the DFT code (6 atoms): 19 s on 16 vCPUs (Intel Xeon).", "TASK Fermi surface, in the DFT code (6 atoms): 16 s on 16 vCPUs (Intel Xeon 6975P-C).", "HSE06 Fermi surface, in the DFT code (6 atoms): 50 s on 16 vCPUs (Intel Xeon).", "HSE06 Fermi surface after a search for lower electronic states, in the DFT code (6 atoms): 338 s on 16 vCPUs (Intel Xeon 6975P-C)."]}